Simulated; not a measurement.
{"series": "Thermal ALD on tetragonal MoSi₂(112) with SiHCl3 and then H2", "what_changes": "the metal's precursor", "about": "These values are gathered from the members' own records, and the series may have further members that aren't given here. A pair of members is compared in the methods that have both. The methods disagree on it if two put it in opposite orders, each by more than any stated margin, and it's otherwise too close to tell if one is within that margin. Signs are counted likewise. A percentage is null where the mean size is within the margin. Agreement between methods doesn't show that they're right.", "quantities": [{"quantity": "the lowest temperature at which the precursor by itself goes on depositing its metal, or a carbide, nitride, oxide or phosphide of it, in K", "methods_and_checks": ["Our own mean-field simulations of thermal ALD on one face of the film, every 25 °C from 50 to 650 °C, with rate constants from plane-wave DFT: rev-vdW-DF2's structures and vibrations, and each functional's single points. Doses are 10 Pa of the precursor for 2 s and 100 Pa of each co-reactant for 10 s. optB88-vdW is close kin to rev-vdW-DF2, and RPBE has no dispersion, which can give a molecule a false barrier to landing. The model has only the film's own surface and buries free carbon only where a quantity says so, so it can miss the decomposition that ends a real window. It assumes that by-products never return, so that an uphill cycle can run, that a dose of Si or B limits itself, and that just one layer of a compound film can react in a cycle, and mixes freely. It also assumes that H and a co-reactant's own species don't crowd the precursor's, though in DFT's layers they do. Many windows rest on that, so a note gives rev-vdW-DF2's value with shared crowding where it differs. Each cycle has its own list of steps, whose choice can change a carbon-bearing precursor's growth hundreds of times, and decide whether there is any. A full layer can jam, since a step's products need their whole size in it, which can give a false lack of growth. Growth can be very sensitive to those sizes: making one residue 7% smaller cut one cycle's a hundredfold, and giving fragments that differ only in H their own sizes, in place of one, moved some onsets by over 200 K, in several functionals alike. Growth counts as the film's where it's near its composition, the precursor doesn't go on depositing with its residues, and no one foreign solid stays favoured, with over one atom a nm² of its foreign elements on the face, through all the doses (in unlimited growth, the precursor's) of the last cycle, or of most of the last ones where they swing. One usually is after some dose, so a real film may be impure. Growth doesn't count as self-limited where a longer dose of the precursor, or of a co-reactant with Al or Zn, was found to raise the deposit steeply, to several layers. All four functionals put every checked deposition from a halide, a carbonyl or RuO4 too far uphill, by about half of its enthalpy's mean size, so a lack of growth, or etching, may be false even where they agree. This model missed our pass mark against published processes (70% of each outcome right, and temperatures within 50 K, better than guessing their median and 75% in order). So did an earlier version, whose cases guided its changes. It ran at its own doses, on flat faces, and is fitted to no case, but wasn't built blind to any. Growth counted, self-limited or not, at any temperature that the paper tried, unless one foreign solid stayed favoured. The figures are rev-vdW-DF2's. Its new cases are too few for a pass. Of 6 processes that grew the metal, it grew it in 3, but all of those are just old cases with one more dose. In 6 that grew an oxide or a nitride, it grew no metal, but nothing else either. For 7 precursors, its temperatures of decomposition were a mean 219 K from the published ones (42% of the absolute temperature; +162 K with its sign), or 120 K (23%; +40 K) if their carbon can become graphite, against 85 K for guessing their median. Many of the published ones are only upper bounds, and one is disputed. On the old cases, which are no test of the changes, it grew the metal in 19 of the 24 that did (RPBE in 4, and rev-vdW-DF2 in 2 if every adsorbate crowds every other), and wrongly in 3 of the 11 that didn't. It was off by 78 K (16%; +58 K) in 18 lowest reported temperatures of growth, against 47 K for guessing, and by 267 K (50%; +255 K) in 8 of decomposition, or 126 K (24%; +37 K) with graphite, against 86 K. Temperatures outside 50 to 650 °C count as those ends, and without graphite 9 of the 15 precursors didn't decompose below 650 °C. Most of the processes that grew the metal burn the ligands of Ru, Rh or Ir, and none confirms the model's growth from a chloride, or of a silicide or an aluminide. The model also missed our pass mark on published processes for Co, Cu, Ni, Pt, W and four nitrides, with no silicide or aluminide among them. They were listed beforehand, but the model was then changed after runs on closely related cycles, and a few weren't calculated. In rev-vdW-DF2 it grew the metal in 13 of 15 that did (7 if every adsorbate crowds every other, and 4 in RPBE), though two of those were only a Cu precursor's own decomposition. The count stayed at 13 until more of nitrogen's steps were added, which made it 14, but that came after these results had been seen, so the gain is no test. It grew the metal in just 2 of 12 more that had been set aside as poorer tests. It grew a conducting nitride in 2 of 10 that did, and only from 450 °C. Of 28 that gave an oxide, another nitride or nothing, it wrongly grew the conductor in 11 (4 with that crowding), and nothing in 14. With O₂ or O₃ as the only co-reactant, all 12 processes of Co, Cu, Ni and W really gave oxides, but it gave the metal in 7. It was off by a mean 122 K (23% of the absolute temperature; +89 K with its sign) in 11 lowest reported temperatures of growth, most of all on the nitrides, against 79 K for guessing their median. In 11 temperatures of decomposition, many only bounds and none on Cu or Ni, it was off by 264 K (51%; +264 K), or 135 K (26%; +84 K) with graphite, against 66 K. Those figures count as 650 °C the 2 that didn't grow below that, and the 7 that didn't decompose (1 with graphite)."], "members": [{"member": "Mo((CH3)3CN)2(N(CH3)2)2", "note": "No temperature can be given in RPBE. With shared crowding, 573 K. Any metal from the precursor by itself grows at this compound face's rates, though it would soon cover the face, so such growth may be false. The precursor's carbon has no sink in the model's main runs, so any that stays shuts the face, and limits the growth by assumption. A lack of deposition by the precursor alone, or a window's upper end, is therefore no sign that it's stable. In the other limit, if its carbon can also become graphite with no barrier, which may be too easy, the precursor alone first goes on depositing at 500 °C in rev-vdW-DF2. Only bare C atoms and chains become graphite, so any other fragments can jam the face, and delay that by over 100 K. Near or below the simulated amounts of N*, DFT's layers rebuild the face or react, so their saturation is unsure, and a real face may go on reacting.", "rev-vdW-DF2": 773.0, "r²SCAN+rVV10": 523.0, "optB88-vdW": 798.0}, {"member": "Mo(C6H6)2", "note": "No temperature can be given in rev-vdW-DF2, r²SCAN+rVV10 and RPBE. Any metal from the precursor by itself grows at this compound face's rates, though it would soon cover the face, so such growth may be false. The precursor's carbon has no sink in the model's main runs, so any that stays shuts the face, and limits the growth by assumption. A lack of deposition by the precursor alone, or a window's upper end, is therefore no sign that it's stable. In the other limit, if its carbon can also become graphite with no barrier, which may be too easy, the precursor alone still stops up to 650 °C in rev-vdW-DF2. Other residues, or fragments that don't reach bare C, can still shut the face, so that is no sign of stability either.", "optB88-vdW": 923.0}, {"member": "Mo(CO)6", "note": "No temperature can be given in rev-vdW-DF2, r²SCAN+rVV10, optB88-vdW and RPBE. The precursor's carbon has no sink in the model's main runs, so any that stays shuts the face, and limits the growth by assumption. A lack of deposition by the precursor alone, or a window's upper end, is therefore no sign that it's stable. In the other limit, if its carbon can also become graphite with no barrier, which may be too easy, the precursor alone still stops up to 650 °C in rev-vdW-DF2. Other residues, or fragments that don't reach bare C, can still shut the face, so that is no sign of stability either."}, {"member": "Mo(N(CH3)2)4", "note": "No temperature can be given in RPBE. Any metal from the precursor by itself grows at this compound face's rates, though it would soon cover the face, so such growth may be false. The precursor's carbon has no sink in the model's main runs, so any that stays shuts the face, and limits the growth by assumption. A lack of deposition by the precursor alone, or a window's upper end, is therefore no sign that it's stable. In the other limit, if its carbon can also become graphite with no barrier, which may be too easy, the precursor alone first goes on depositing at 175 °C in rev-vdW-DF2. Only bare C atoms and chains become graphite, so any other fragments can jam the face, and delay that by over 100 K.", "rev-vdW-DF2": 448.0, "r²SCAN+rVV10": 498.0, "optB88-vdW": 448.0}, {"member": "Mo(PF3)6", "note": "None up to 923 K in rev-vdW-DF2, r²SCAN+rVV10, optB88-vdW and RPBE."}, {"member": "MoBr4", "note": "None up to 923 K in r²SCAN+rVV10. Any metal from the precursor by itself grows at this compound face's rates, though it would soon cover the face, so such growth may be false. MoBr3 leaves as fast as its vapour pressure in the model allows at 400 °C in r²SCAN+rVV10. That rate is an upper bound, and the pressure can be several powers of ten off, so any etching, onset or end of growth there is unsure.", "rev-vdW-DF2": 798.0, "optB88-vdW": 848.0, "RPBE": 923.0}, {"member": "MoCl4", "note": "None up to 923 K in rev-vdW-DF2, r²SCAN+rVV10, optB88-vdW and RPBE. "}, {"member": "MoCl5", "note": "None up to 923 K in rev-vdW-DF2, r²SCAN+rVV10, optB88-vdW and RPBE. Near or below the simulated amounts of Cl*, DFT's layers rebuild the face or react, so their saturation is unsure, and a real face may go on reacting."}, {"member": "MoF5", "note": "None up to 923 K in RPBE. Perhaps lower in rev-vdW-DF2 and optB88-vdW. Any metal from the precursor by itself grows at this compound face's rates, though it would soon cover the face, so such growth may be false. MoF4 leaves as fast as its vapour pressure in the model allows at 100 to 175 °C in rev-vdW-DF2; 200 to 275 °C in r²SCAN+rVV10; 150 to 275 °C in optB88-vdW. That rate is an upper bound, and the pressure can be several powers of ten off, so any etching, onset or end of growth there is unsure. Near or below the simulated amounts of F*, DFT's layers rebuild the face or react, so their saturation is unsure, and a real face may go on reacting.", "rev-vdW-DF2": 323.0, "r²SCAN+rVV10": 398.0, "optB88-vdW": 323.0}, {"member": "MoF6", "note": "None up to 923 K in rev-vdW-DF2, r²SCAN+rVV10, optB88-vdW and RPBE. Near or below the simulated amounts of F*, DFT's layers rebuild the face or react, so their saturation is unsure, and a real face may go on reacting."}, {"member": "MoH2Cp2", "note": "No temperature can be given in rev-vdW-DF2, r²SCAN+rVV10 and RPBE. Any metal from the precursor by itself grows at this compound face's rates, though it would soon cover the face, so such growth may be false. The precursor's carbon has no sink in the model's main runs, so any that stays shuts the face, and limits the growth by assumption. A lack of deposition by the precursor alone, or a window's upper end, is therefore no sign that it's stable. In the other limit, if its carbon can also become graphite with no barrier, which may be too easy, the precursor alone still stops up to 650 °C in rev-vdW-DF2. Other residues, or fragments that don't reach bare C, can still shut the face, so that is no sign of stability either.", "optB88-vdW": 898.0}, {"member": "MoI4", "note": "Any metal from the precursor by itself grows at this compound face's rates, though it would soon cover the face, so such growth may be false. MoI3 leaves as fast as its vapour pressure in the model allows at 425 °C in r²SCAN+rVV10. That rate is an upper bound, and the pressure can be several powers of ten off, so any etching, onset or end of growth there is unsure. In rev-vdW-DF2 MoI4's dose is over 10,000 times its vapour pressure at 50 to 75 °C, so it would probably just condense there. The model doesn't let it, so any growth there may be false.", "rev-vdW-DF2": 573.0, "r²SCAN+rVV10": 598.0, "optB88-vdW": 598.0, "RPBE": 573.0}, {"member": "MoO2Br2", "note": "None up to 923 K in rev-vdW-DF2, r²SCAN+rVV10, optB88-vdW and RPBE. SiO leaves as fast as its vapour pressure in the model allows at 550 °C in rev-vdW-DF2; 450 °C in RPBE. That rate is an upper bound, and the pressure can be several powers of ten off, so any etching, onset or end of growth there is unsure. Near or below the simulated amounts of O*, DFT's layers rebuild the face or react, so their saturation is unsure, and a real face may go on reacting."}, {"member": "MoO2Cl2", "note": "None up to 923 K in rev-vdW-DF2, r²SCAN+rVV10, optB88-vdW and RPBE. SiO leaves as fast as its vapour pressure in the model allows at 550 °C in rev-vdW-DF2. That rate is an upper bound, and the pressure can be several powers of ten off, so any etching, onset or end of growth there is unsure. Near or below the simulated amounts of O*, DFT's layers rebuild the face or react, so their saturation is unsure, and a real face may go on reacting."}, {"member": "MoOCl4", "note": "None up to 923 K in rev-vdW-DF2, r²SCAN+rVV10, optB88-vdW and RPBE. Near or below the simulated amounts of Cl* and O*, DFT's layers rebuild the face or react, so their saturation is unsure, and a real face may go on reacting."}], "agreement": {"margin": 25.0, "all methods but RPBE": {"on_each_member's_sign": {"agree": 5, "disagree": 0}, "on_each_pair's_order": {"agree": 7, "disagree": 1, "too_close_to_tell": 2}}, "all methods": {"on_each_member's_sign": {"agree": 5, "disagree": 0}, "on_each_pair's_order": {"agree": 7, "disagree": 1, "too_close_to_tell": 2}}, "rev-vdW-DF2 against optB88-vdW": {"on_each_member's_sign": {"agree": 5, "disagree": 0}, "on_each_pair's_order": {"agree": 9, "disagree": 0, "too_close_to_tell": 1}, "mean_difference": -20.0, "mean_absolute_difference_as_percent_of_the_mean_size": 3.3, "mean_absolute_difference_in_changes_between_members_as_percent_of_their_mean_size": 8.9}, "r²SCAN+rVV10 against optB88-vdW": {"on_each_member's_sign": {"agree": 4, "disagree": 0}, "on_each_pair's_order": {"agree": 4, "disagree": 1, "too_close_to_tell": 1}, "mean_difference": -37.5, "mean_absolute_difference_as_percent_of_the_mean_size": 18.5, "mean_absolute_difference_in_changes_between_members_as_percent_of_their_mean_size": 69.8}, "RPBE against optB88-vdW": {"on_each_member's_sign": {"agree": 2, "disagree": 0}, "on_each_pair's_order": {"agree": 1, "disagree": 0}, "mean_difference": 25.0, "mean_absolute_difference_as_percent_of_the_mean_size": 6.9, "mean_absolute_difference_in_changes_between_members_as_percent_of_their_mean_size": 40.0}}}, {"quantity": "the lowest temperature at which one dose of the precursor by itself leaves a C atom a nm² in broken ligands, in K", "methods_and_checks": ["Our own mean-field simulations of thermal ALD on one face of the film, every 25 °C from 50 to 650 °C, with rate constants from plane-wave DFT: rev-vdW-DF2's structures and vibrations, and each functional's single points. Doses are 10 Pa of the precursor for 2 s and 100 Pa of each co-reactant for 10 s. optB88-vdW is close kin to rev-vdW-DF2, and RPBE has no dispersion, which can give a molecule a false barrier to landing. The model has only the film's own surface and buries free carbon only where a quantity says so, so it can miss the decomposition that ends a real window. It assumes that by-products never return, so that an uphill cycle can run, that a dose of Si or B limits itself, and that just one layer of a compound film can react in a cycle, and mixes freely. It also assumes that H and a co-reactant's own species don't crowd the precursor's, though in DFT's layers they do. Many windows rest on that, so a note gives rev-vdW-DF2's value with shared crowding where it differs. Each cycle has its own list of steps, whose choice can change a carbon-bearing precursor's growth hundreds of times, and decide whether there is any. A full layer can jam, since a step's products need their whole size in it, which can give a false lack of growth. Growth can be very sensitive to those sizes: making one residue 7% smaller cut one cycle's a hundredfold, and giving fragments that differ only in H their own sizes, in place of one, moved some onsets by over 200 K, in several functionals alike. Growth counts as the film's where it's near its composition, the precursor doesn't go on depositing with its residues, and no one foreign solid stays favoured, with over one atom a nm² of its foreign elements on the face, through all the doses (in unlimited growth, the precursor's) of the last cycle, or of most of the last ones where they swing. One usually is after some dose, so a real film may be impure. Growth doesn't count as self-limited where a longer dose of the precursor, or of a co-reactant with Al or Zn, was found to raise the deposit steeply, to several layers. All four functionals put every checked deposition from a halide, a carbonyl or RuO4 too far uphill, by about half of its enthalpy's mean size, so a lack of growth, or etching, may be false even where they agree. This model missed our pass mark against published processes (70% of each outcome right, and temperatures within 50 K, better than guessing their median and 75% in order). So did an earlier version, whose cases guided its changes. It ran at its own doses, on flat faces, and is fitted to no case, but wasn't built blind to any. Growth counted, self-limited or not, at any temperature that the paper tried, unless one foreign solid stayed favoured. The figures are rev-vdW-DF2's. Its new cases are too few for a pass. Of 6 processes that grew the metal, it grew it in 3, but all of those are just old cases with one more dose. In 6 that grew an oxide or a nitride, it grew no metal, but nothing else either. For 7 precursors, its temperatures of decomposition were a mean 219 K from the published ones (42% of the absolute temperature; +162 K with its sign), or 120 K (23%; +40 K) if their carbon can become graphite, against 85 K for guessing their median. Many of the published ones are only upper bounds, and one is disputed. On the old cases, which are no test of the changes, it grew the metal in 19 of the 24 that did (RPBE in 4, and rev-vdW-DF2 in 2 if every adsorbate crowds every other), and wrongly in 3 of the 11 that didn't. It was off by 78 K (16%; +58 K) in 18 lowest reported temperatures of growth, against 47 K for guessing, and by 267 K (50%; +255 K) in 8 of decomposition, or 126 K (24%; +37 K) with graphite, against 86 K. Temperatures outside 50 to 650 °C count as those ends, and without graphite 9 of the 15 precursors didn't decompose below 650 °C. Most of the processes that grew the metal burn the ligands of Ru, Rh or Ir, and none confirms the model's growth from a chloride, or of a silicide or an aluminide. The model also missed our pass mark on published processes for Co, Cu, Ni, Pt, W and four nitrides, with no silicide or aluminide among them. They were listed beforehand, but the model was then changed after runs on closely related cycles, and a few weren't calculated. In rev-vdW-DF2 it grew the metal in 13 of 15 that did (7 if every adsorbate crowds every other, and 4 in RPBE), though two of those were only a Cu precursor's own decomposition. The count stayed at 13 until more of nitrogen's steps were added, which made it 14, but that came after these results had been seen, so the gain is no test. It grew the metal in just 2 of 12 more that had been set aside as poorer tests. It grew a conducting nitride in 2 of 10 that did, and only from 450 °C. Of 28 that gave an oxide, another nitride or nothing, it wrongly grew the conductor in 11 (4 with that crowding), and nothing in 14. With O₂ or O₃ as the only co-reactant, all 12 processes of Co, Cu, Ni and W really gave oxides, but it gave the metal in 7. It was off by a mean 122 K (23% of the absolute temperature; +89 K with its sign) in 11 lowest reported temperatures of growth, most of all on the nitrides, against 79 K for guessing their median. In 11 temperatures of decomposition, many only bounds and none on Cu or Ni, it was off by 264 K (51%; +264 K), or 135 K (26%; +84 K) with graphite, against 66 K. Those figures count as 650 °C the 2 that didn't grow below that, and the 7 that didn't decompose (1 with graphite)."], "members": [{"member": "Mo((CH3)3CN)2(N(CH3)2)2", "note": "None up to 923 K in rev-vdW-DF2, r²SCAN+rVV10, optB88-vdW and RPBE. Any metal from the precursor by itself grows at this compound face's rates, though it would soon cover the face, so such growth may be false. The precursor's carbon has no sink in the model's main runs, so any that stays shuts the face, and limits the growth by assumption. A lack of deposition by the precursor alone, or a window's upper end, is therefore no sign that it's stable. In the other limit, if its carbon can also become graphite with no barrier, which may be too easy, the precursor alone first goes on depositing at 500 °C in rev-vdW-DF2. Only bare C atoms and chains become graphite, so any other fragments can jam the face, and delay that by over 100 K. Near or below the simulated amounts of N*, DFT's layers rebuild the face or react, so their saturation is unsure, and a real face may go on reacting."}, {"member": "Mo(C6H6)2", "note": "None up to 923 K in RPBE. Perhaps lower in rev-vdW-DF2, r²SCAN+rVV10 and optB88-vdW. Any metal from the precursor by itself grows at this compound face's rates, though it would soon cover the face, so such growth may be false. The precursor's carbon has no sink in the model's main runs, so any that stays shuts the face, and limits the growth by assumption. A lack of deposition by the precursor alone, or a window's upper end, is therefore no sign that it's stable. In the other limit, if its carbon can also become graphite with no barrier, which may be too easy, the precursor alone still stops up to 650 °C in rev-vdW-DF2. Other residues, or fragments that don't reach bare C, can still shut the face, so that is no sign of stability either.", "rev-vdW-DF2": 323.0, "r²SCAN+rVV10": 323.0, "optB88-vdW": 323.0}, {"member": "Mo(CO)6", "note": "None up to 923 K in rev-vdW-DF2, r²SCAN+rVV10, optB88-vdW and RPBE. The precursor's carbon has no sink in the model's main runs, so any that stays shuts the face, and limits the growth by assumption. A lack of deposition by the precursor alone, or a window's upper end, is therefore no sign that it's stable. In the other limit, if its carbon can also become graphite with no barrier, which may be too easy, the precursor alone still stops up to 650 °C in rev-vdW-DF2. Other residues, or fragments that don't reach bare C, can still shut the face, so that is no sign of stability either."}, {"member": "Mo(N(CH3)2)4", "note": "None up to 923 K in RPBE. Perhaps lower in rev-vdW-DF2, r²SCAN+rVV10 and optB88-vdW. With shared crowding, none. Any metal from the precursor by itself grows at this compound face's rates, though it would soon cover the face, so such growth may be false. The precursor's carbon has no sink in the model's main runs, so any that stays shuts the face, and limits the growth by assumption. A lack of deposition by the precursor alone, or a window's upper end, is therefore no sign that it's stable. In the other limit, if its carbon can also become graphite with no barrier, which may be too easy, the precursor alone first goes on depositing at 175 °C in rev-vdW-DF2. Only bare C atoms and chains become graphite, so any other fragments can jam the face, and delay that by over 100 K.", "rev-vdW-DF2": 323.0, "r²SCAN+rVV10": 323.0, "optB88-vdW": 323.0}, {"member": "MoH2Cp2", "note": "None up to 923 K in RPBE. Perhaps lower in rev-vdW-DF2, r²SCAN+rVV10 and optB88-vdW. With shared crowding, 673 K. Any metal from the precursor by itself grows at this compound face's rates, though it would soon cover the face, so such growth may be false. The precursor's carbon has no sink in the model's main runs, so any that stays shuts the face, and limits the growth by assumption. A lack of deposition by the precursor alone, or a window's upper end, is therefore no sign that it's stable. In the other limit, if its carbon can also become graphite with no barrier, which may be too easy, the precursor alone still stops up to 650 °C in rev-vdW-DF2. Other residues, or fragments that don't reach bare C, can still shut the face, so that is no sign of stability either.", "rev-vdW-DF2": 323.0, "r²SCAN+rVV10": 323.0, "optB88-vdW": 323.0}], "agreement": {"margin": 25.0, "all methods": {"on_each_member's_sign": {"agree": 3, "disagree": 0}, "on_each_pair's_order": {"agree": 0, "disagree": 0, "too_close_to_tell": 3}}, "r²SCAN+rVV10 against rev-vdW-DF2": {"on_each_member's_sign": {"agree": 3, "disagree": 0}, "on_each_pair's_order": {"agree": 0, "disagree": 0, "too_close_to_tell": 3}, "mean_difference": 0.0, "mean_absolute_difference_as_percent_of_the_mean_size": 0.0, "mean_absolute_difference_in_changes_between_members_as_percent_of_their_mean_size": null}, "optB88-vdW against rev-vdW-DF2": {"on_each_member's_sign": {"agree": 3, "disagree": 0}, "on_each_pair's_order": {"agree": 0, "disagree": 0, "too_close_to_tell": 3}, "mean_difference": 0.0, "mean_absolute_difference_as_percent_of_the_mean_size": 0.0, "mean_absolute_difference_in_changes_between_members_as_percent_of_their_mean_size": null}}}, {"quantity": "the lowest temperature at which the precursor by itself goes on depositing if its carbon can also become graphite with no barrier, in K", "methods_and_checks": ["Our own mean-field simulations of thermal ALD on one face of the film, every 25 °C from 50 to 650 °C, with rate constants from plane-wave DFT: rev-vdW-DF2's structures and vibrations, and each functional's single points. Doses are 10 Pa of the precursor for 2 s and 100 Pa of each co-reactant for 10 s. optB88-vdW is close kin to rev-vdW-DF2, and RPBE has no dispersion, which can give a molecule a false barrier to landing. The model has only the film's own surface and buries free carbon only where a quantity says so, so it can miss the decomposition that ends a real window. It assumes that by-products never return, so that an uphill cycle can run, that a dose of Si or B limits itself, and that just one layer of a compound film can react in a cycle, and mixes freely. It also assumes that H and a co-reactant's own species don't crowd the precursor's, though in DFT's layers they do. Many windows rest on that, so a note gives rev-vdW-DF2's value with shared crowding where it differs. Each cycle has its own list of steps, whose choice can change a carbon-bearing precursor's growth hundreds of times, and decide whether there is any. A full layer can jam, since a step's products need their whole size in it, which can give a false lack of growth. Growth can be very sensitive to those sizes: making one residue 7% smaller cut one cycle's a hundredfold, and giving fragments that differ only in H their own sizes, in place of one, moved some onsets by over 200 K, in several functionals alike. Growth counts as the film's where it's near its composition, the precursor doesn't go on depositing with its residues, and no one foreign solid stays favoured, with over one atom a nm² of its foreign elements on the face, through all the doses (in unlimited growth, the precursor's) of the last cycle, or of most of the last ones where they swing. One usually is after some dose, so a real film may be impure. Growth doesn't count as self-limited where a longer dose of the precursor, or of a co-reactant with Al or Zn, was found to raise the deposit steeply, to several layers. All four functionals put every checked deposition from a halide, a carbonyl or RuO4 too far uphill, by about half of its enthalpy's mean size, so a lack of growth, or etching, may be false even where they agree. This model missed our pass mark against published processes (70% of each outcome right, and temperatures within 50 K, better than guessing their median and 75% in order). So did an earlier version, whose cases guided its changes. It ran at its own doses, on flat faces, and is fitted to no case, but wasn't built blind to any. Growth counted, self-limited or not, at any temperature that the paper tried, unless one foreign solid stayed favoured. The figures are rev-vdW-DF2's. Its new cases are too few for a pass. Of 6 processes that grew the metal, it grew it in 3, but all of those are just old cases with one more dose. In 6 that grew an oxide or a nitride, it grew no metal, but nothing else either. For 7 precursors, its temperatures of decomposition were a mean 219 K from the published ones (42% of the absolute temperature; +162 K with its sign), or 120 K (23%; +40 K) if their carbon can become graphite, against 85 K for guessing their median. Many of the published ones are only upper bounds, and one is disputed. On the old cases, which are no test of the changes, it grew the metal in 19 of the 24 that did (RPBE in 4, and rev-vdW-DF2 in 2 if every adsorbate crowds every other), and wrongly in 3 of the 11 that didn't. It was off by 78 K (16%; +58 K) in 18 lowest reported temperatures of growth, against 47 K for guessing, and by 267 K (50%; +255 K) in 8 of decomposition, or 126 K (24%; +37 K) with graphite, against 86 K. Temperatures outside 50 to 650 °C count as those ends, and without graphite 9 of the 15 precursors didn't decompose below 650 °C. Most of the processes that grew the metal burn the ligands of Ru, Rh or Ir, and none confirms the model's growth from a chloride, or of a silicide or an aluminide. The model also missed our pass mark on published processes for Co, Cu, Ni, Pt, W and four nitrides, with no silicide or aluminide among them. They were listed beforehand, but the model was then changed after runs on closely related cycles, and a few weren't calculated. In rev-vdW-DF2 it grew the metal in 13 of 15 that did (7 if every adsorbate crowds every other, and 4 in RPBE), though two of those were only a Cu precursor's own decomposition. The count stayed at 13 until more of nitrogen's steps were added, which made it 14, but that came after these results had been seen, so the gain is no test. It grew the metal in just 2 of 12 more that had been set aside as poorer tests. It grew a conducting nitride in 2 of 10 that did, and only from 450 °C. Of 28 that gave an oxide, another nitride or nothing, it wrongly grew the conductor in 11 (4 with that crowding), and nothing in 14. With O₂ or O₃ as the only co-reactant, all 12 processes of Co, Cu, Ni and W really gave oxides, but it gave the metal in 7. It was off by a mean 122 K (23% of the absolute temperature; +89 K with its sign) in 11 lowest reported temperatures of growth, most of all on the nitrides, against 79 K for guessing their median. In 11 temperatures of decomposition, many only bounds and none on Cu or Ni, it was off by 264 K (51%; +264 K), or 135 K (26%; +84 K) with graphite, against 66 K. Those figures count as 650 °C the 2 that didn't grow below that, and the 7 that didn't decompose (1 with graphite)."], "members": [{"member": "Mo((CH3)3CN)2(N(CH3)2)2", "note": "No temperature can be given in RPBE. With shared crowding, 573 K. Any metal from the precursor by itself grows at this compound face's rates, though it would soon cover the face, so such growth may be false. The precursor's carbon has no sink in the model's main runs, so any that stays shuts the face, and limits the growth by assumption. A lack of deposition by the precursor alone, or a window's upper end, is therefore no sign that it's stable. In the other limit, if its carbon can also become graphite with no barrier, which may be too easy, the precursor alone first goes on depositing at 500 °C in rev-vdW-DF2. Only bare C atoms and chains become graphite, so any other fragments can jam the face, and delay that by over 100 K. Near or below the simulated amounts of N*, DFT's layers rebuild the face or react, so their saturation is unsure, and a real face may go on reacting.", "rev-vdW-DF2": 773.0, "r²SCAN+rVV10": 523.0, "optB88-vdW": 798.0}, {"member": "Mo(C6H6)2", "note": "No temperature can be given in rev-vdW-DF2, r²SCAN+rVV10 and RPBE. With shared crowding, 923 K. Any metal from the precursor by itself grows at this compound face's rates, though it would soon cover the face, so such growth may be false. The precursor's carbon has no sink in the model's main runs, so any that stays shuts the face, and limits the growth by assumption. A lack of deposition by the precursor alone, or a window's upper end, is therefore no sign that it's stable. In the other limit, if its carbon can also become graphite with no barrier, which may be too easy, the precursor alone still stops up to 650 °C in rev-vdW-DF2. Other residues, or fragments that don't reach bare C, can still shut the face, so that is no sign of stability either.", "optB88-vdW": 923.0}, {"member": "Mo(CO)6", "note": "No temperature can be given in rev-vdW-DF2, r²SCAN+rVV10, optB88-vdW and RPBE. The precursor's carbon has no sink in the model's main runs, so any that stays shuts the face, and limits the growth by assumption. A lack of deposition by the precursor alone, or a window's upper end, is therefore no sign that it's stable. In the other limit, if its carbon can also become graphite with no barrier, which may be too easy, the precursor alone still stops up to 650 °C in rev-vdW-DF2. Other residues, or fragments that don't reach bare C, can still shut the face, so that is no sign of stability either."}, {"member": "Mo(N(CH3)2)4", "note": "No temperature can be given in RPBE. Any metal from the precursor by itself grows at this compound face's rates, though it would soon cover the face, so such growth may be false. The precursor's carbon has no sink in the model's main runs, so any that stays shuts the face, and limits the growth by assumption. A lack of deposition by the precursor alone, or a window's upper end, is therefore no sign that it's stable. In the other limit, if its carbon can also become graphite with no barrier, which may be too easy, the precursor alone first goes on depositing at 175 °C in rev-vdW-DF2. Only bare C atoms and chains become graphite, so any other fragments can jam the face, and delay that by over 100 K.", "rev-vdW-DF2": 448.0, "r²SCAN+rVV10": 498.0, "optB88-vdW": 448.0}, {"member": "MoH2Cp2", "note": "No temperature can be given in rev-vdW-DF2, r²SCAN+rVV10, optB88-vdW and RPBE. Any metal from the precursor by itself grows at this compound face's rates, though it would soon cover the face, so such growth may be false. The precursor's carbon has no sink in the model's main runs, so any that stays shuts the face, and limits the growth by assumption. A lack of deposition by the precursor alone, or a window's upper end, is therefore no sign that it's stable. In the other limit, if its carbon can also become graphite with no barrier, which may be too easy, the precursor alone still stops up to 650 °C in rev-vdW-DF2. Other residues, or fragments that don't reach bare C, can still shut the face, so that is no sign of stability either."}], "agreement": {"margin": 25.0, "all methods": {"on_each_member's_sign": {"agree": 2, "disagree": 0}, "on_each_pair's_order": {"agree": 0, "disagree": 0, "too_close_to_tell": 1}}, "rev-vdW-DF2 against optB88-vdW": {"on_each_member's_sign": {"agree": 2, "disagree": 0}, "on_each_pair's_order": {"agree": 1, "disagree": 0}, "mean_difference": -12.5, "mean_absolute_difference_as_percent_of_the_mean_size": 2.0, "mean_absolute_difference_in_changes_between_members_as_percent_of_their_mean_size": 7.1}, "r²SCAN+rVV10 against optB88-vdW": {"on_each_member's_sign": {"agree": 2, "disagree": 0}, "on_each_pair's_order": {"agree": 0, "disagree": 0, "too_close_to_tell": 1}, "mean_difference": -112.0, "mean_absolute_difference_as_percent_of_the_mean_size": 26.1, "mean_absolute_difference_in_changes_between_members_as_percent_of_their_mean_size": 92.9}}}, {"quantity": "the width of the film's window of self-limited growth up to 400 °C, in K (25 for each temperature in it)", "methods_and_checks": ["Our own mean-field simulations of thermal ALD on one face of the film, every 25 °C from 50 to 650 °C, with rate constants from plane-wave DFT: rev-vdW-DF2's structures and vibrations, and each functional's single points. Doses are 10 Pa of the precursor for 2 s and 100 Pa of each co-reactant for 10 s. optB88-vdW is close kin to rev-vdW-DF2, and RPBE has no dispersion, which can give a molecule a false barrier to landing. The model has only the film's own surface and buries free carbon only where a quantity says so, so it can miss the decomposition that ends a real window. It assumes that by-products never return, so that an uphill cycle can run, that a dose of Si or B limits itself, and that just one layer of a compound film can react in a cycle, and mixes freely. It also assumes that H and a co-reactant's own species don't crowd the precursor's, though in DFT's layers they do. Many windows rest on that, so a note gives rev-vdW-DF2's value with shared crowding where it differs. Each cycle has its own list of steps, whose choice can change a carbon-bearing precursor's growth hundreds of times, and decide whether there is any. A full layer can jam, since a step's products need their whole size in it, which can give a false lack of growth. Growth can be very sensitive to those sizes: making one residue 7% smaller cut one cycle's a hundredfold, and giving fragments that differ only in H their own sizes, in place of one, moved some onsets by over 200 K, in several functionals alike. Growth counts as the film's where it's near its composition, the precursor doesn't go on depositing with its residues, and no one foreign solid stays favoured, with over one atom a nm² of its foreign elements on the face, through all the doses (in unlimited growth, the precursor's) of the last cycle, or of most of the last ones where they swing. One usually is after some dose, so a real film may be impure. Growth doesn't count as self-limited where a longer dose of the precursor, or of a co-reactant with Al or Zn, was found to raise the deposit steeply, to several layers. All four functionals put every checked deposition from a halide, a carbonyl or RuO4 too far uphill, by about half of its enthalpy's mean size, so a lack of growth, or etching, may be false even where they agree. This model missed our pass mark against published processes (70% of each outcome right, and temperatures within 50 K, better than guessing their median and 75% in order). So did an earlier version, whose cases guided its changes. It ran at its own doses, on flat faces, and is fitted to no case, but wasn't built blind to any. Growth counted, self-limited or not, at any temperature that the paper tried, unless one foreign solid stayed favoured. The figures are rev-vdW-DF2's. Its new cases are too few for a pass. Of 6 processes that grew the metal, it grew it in 3, but all of those are just old cases with one more dose. In 6 that grew an oxide or a nitride, it grew no metal, but nothing else either. For 7 precursors, its temperatures of decomposition were a mean 219 K from the published ones (42% of the absolute temperature; +162 K with its sign), or 120 K (23%; +40 K) if their carbon can become graphite, against 85 K for guessing their median. Many of the published ones are only upper bounds, and one is disputed. On the old cases, which are no test of the changes, it grew the metal in 19 of the 24 that did (RPBE in 4, and rev-vdW-DF2 in 2 if every adsorbate crowds every other), and wrongly in 3 of the 11 that didn't. It was off by 78 K (16%; +58 K) in 18 lowest reported temperatures of growth, against 47 K for guessing, and by 267 K (50%; +255 K) in 8 of decomposition, or 126 K (24%; +37 K) with graphite, against 86 K. Temperatures outside 50 to 650 °C count as those ends, and without graphite 9 of the 15 precursors didn't decompose below 650 °C. Most of the processes that grew the metal burn the ligands of Ru, Rh or Ir, and none confirms the model's growth from a chloride, or of a silicide or an aluminide. The model also missed our pass mark on published processes for Co, Cu, Ni, Pt, W and four nitrides, with no silicide or aluminide among them. They were listed beforehand, but the model was then changed after runs on closely related cycles, and a few weren't calculated. In rev-vdW-DF2 it grew the metal in 13 of 15 that did (7 if every adsorbate crowds every other, and 4 in RPBE), though two of those were only a Cu precursor's own decomposition. The count stayed at 13 until more of nitrogen's steps were added, which made it 14, but that came after these results had been seen, so the gain is no test. It grew the metal in just 2 of 12 more that had been set aside as poorer tests. It grew a conducting nitride in 2 of 10 that did, and only from 450 °C. Of 28 that gave an oxide, another nitride or nothing, it wrongly grew the conductor in 11 (4 with that crowding), and nothing in 14. With O₂ or O₃ as the only co-reactant, all 12 processes of Co, Cu, Ni and W really gave oxides, but it gave the metal in 7. It was off by a mean 122 K (23% of the absolute temperature; +89 K with its sign) in 11 lowest reported temperatures of growth, most of all on the nitrides, against 79 K for guessing their median. In 11 temperatures of decomposition, many only bounds and none on Cu or Ni, it was off by 264 K (51%; +264 K), or 135 K (26%; +84 K) with graphite, against 66 K. Those figures count as 650 °C the 2 that didn't grow below that, and the 7 that didn't decompose (1 with graphite)."], "members": [{"member": "Mo((CH3)3CN)2(N(CH3)2)2", "note": "Any metal from the precursor by itself grows at this compound face's rates, though it would soon cover the face, so such growth may be false. The precursor's carbon has no sink in the model's main runs, so any that stays shuts the face, and limits the growth by assumption. A lack of deposition by the precursor alone, or a window's upper end, is therefore no sign that it's stable. In the other limit, if its carbon can also become graphite with no barrier, which may be too easy, the precursor alone first goes on depositing at 500 °C in rev-vdW-DF2. Only bare C atoms and chains become graphite, so any other fragments can jam the face, and delay that by over 100 K. Near or below the simulated amounts of N*, DFT's layers rebuild the face or react, so their saturation is unsure, and a real face may go on reacting.", "rev-vdW-DF2": 0.0, "r²SCAN+rVV10": 0.0, "optB88-vdW": 0.0, "RPBE": 0.0}, {"member": "Mo(C6H6)2", "note": "Any metal from the precursor by itself grows at this compound face's rates, though it would soon cover the face, so such growth may be false. The precursor's carbon has no sink in the model's main runs, so any that stays shuts the face, and limits the growth by assumption. A lack of deposition by the precursor alone, or a window's upper end, is therefore no sign that it's stable. In the other limit, if its carbon can also become graphite with no barrier, which may be too easy, the precursor alone still stops up to 650 °C in rev-vdW-DF2. Other residues, or fragments that don't reach bare C, can still shut the face, so that is no sign of stability either. ", "rev-vdW-DF2": 0.0, "r²SCAN+rVV10": 0.0, "optB88-vdW": 0.0, "RPBE": 0.0}, {"member": "Mo(CO)6", "note": "The precursor's carbon has no sink in the model's main runs, so any that stays shuts the face, and limits the growth by assumption. A lack of deposition by the precursor alone, or a window's upper end, is therefore no sign that it's stable. In the other limit, if its carbon can also become graphite with no barrier, which may be too easy, the precursor alone still stops up to 650 °C in rev-vdW-DF2. Other residues, or fragments that don't reach bare C, can still shut the face, so that is no sign of stability either. ", "rev-vdW-DF2": 0.0, "r²SCAN+rVV10": 0.0, "optB88-vdW": 0.0, "RPBE": 0.0}, {"member": "Mo(N(CH3)2)4", "note": "Any metal from the precursor by itself grows at this compound face's rates, though it would soon cover the face, so such growth may be false. The precursor's carbon has no sink in the model's main runs, so any that stays shuts the face, and limits the growth by assumption. A lack of deposition by the precursor alone, or a window's upper end, is therefore no sign that it's stable. In the other limit, if its carbon can also become graphite with no barrier, which may be too easy, the precursor alone first goes on depositing at 175 °C in rev-vdW-DF2. Only bare C atoms and chains become graphite, so any other fragments can jam the face, and delay that by over 100 K.", "rev-vdW-DF2": 0.0, "r²SCAN+rVV10": 0.0, "optB88-vdW": 0.0, "RPBE": 0.0}, {"member": "Mo(PF3)6", "rev-vdW-DF2": 0.0, "r²SCAN+rVV10": 0.0, "optB88-vdW": 0.0, "RPBE": 0.0}, {"member": "MoBr4", "note": "Any metal from the precursor by itself grows at this compound face's rates, though it would soon cover the face, so such growth may be false. MoBr3 leaves as fast as its vapour pressure in the model allows at 400 °C in r²SCAN+rVV10. That rate is an upper bound, and the pressure can be several powers of ten off, so any etching, onset or end of growth there is unsure.", "rev-vdW-DF2": 0.0, "r²SCAN+rVV10": 0.0, "optB88-vdW": 0.0, "RPBE": 0.0}, {"member": "MoCl4", "note": "Up to 400 °C the film is etched as MoCl3 in only some functionals (375 to 400 °C in RPBE), so that may be their error. At 375 °C that gas's vapour pressure is about 1e-4 Pa in rev-vdW-DF2, 1e-5 Pa in r²SCAN+rVV10, 1e-5 Pa in optB88-vdW and 1e8 Pa in RPBE. In rev-vdW-DF2 at 400 °C a dose converts or removes nearly all of the main solid in the one layer within reach, so with a deeper reach it might go on.", "rev-vdW-DF2": 0.0, "r²SCAN+rVV10": 0.0, "optB88-vdW": 0.0, "RPBE": 0.0}, {"member": "MoCl5", "note": "In rev-vdW-DF2 at 200 to 400 °C a dose converts or removes nearly all of the main solid in the one layer within reach, so with a deeper reach it might go on. Near or below the simulated amounts of Cl*, DFT's layers rebuild the face or react, so their saturation is unsure, and a real face may go on reacting.", "rev-vdW-DF2": 0.0, "r²SCAN+rVV10": 0.0, "optB88-vdW": 0.0, "RPBE": 0.0}, {"member": "MoF5", "note": "Any metal from the precursor by itself grows at this compound face's rates, though it would soon cover the face, so such growth may be false. MoF4 leaves as fast as its vapour pressure in the model allows at 100 to 175 °C in rev-vdW-DF2; 200 to 275 °C in r²SCAN+rVV10; 150 to 275 °C in optB88-vdW. That rate is an upper bound, and the pressure can be several powers of ten off, so any etching, onset or end of growth there is unsure. Growth counts as self-limited at 475 to 650 °C in r²SCAN+rVV10; 525 to 600 °C in optB88-vdW, though it's unlimited at a lower temperature. Only thresholds tell the two apart, so it may still rise in step with the dose. Near or below the simulated amounts of F*, DFT's layers rebuild the face or react, so their saturation is unsure, and a real face may go on reacting.", "rev-vdW-DF2": 0.0, "r²SCAN+rVV10": 0.0, "optB88-vdW": 0.0, "RPBE": 0.0}, {"member": "MoF6", "note": "At 225 to 275 °C in rev-vdW-DF2; 225 to 250 °C in optB88-vdW the cycles don't settle, but swing, and their mean is given. Such swings need the model's uniform layer, and may not be real. Near or below the simulated amounts of F*, DFT's layers rebuild the face or react, so their saturation is unsure, and a real face may go on reacting.", "rev-vdW-DF2": 0.0, "r²SCAN+rVV10": 0.0, "optB88-vdW": 0.0, "RPBE": 0.0}, {"member": "MoH2Cp2", "note": "Any metal from the precursor by itself grows at this compound face's rates, though it would soon cover the face, so such growth may be false. The precursor's carbon has no sink in the model's main runs, so any that stays shuts the face, and limits the growth by assumption. A lack of deposition by the precursor alone, or a window's upper end, is therefore no sign that it's stable. In the other limit, if its carbon can also become graphite with no barrier, which may be too easy, the precursor alone still stops up to 650 °C in rev-vdW-DF2. Other residues, or fragments that don't reach bare C, can still shut the face, so that is no sign of stability either. ", "rev-vdW-DF2": 0.0, "r²SCAN+rVV10": 0.0, "optB88-vdW": 0.0, "RPBE": 0.0}, {"member": "MoI4", "note": "Any metal from the precursor by itself grows at this compound face's rates, though it would soon cover the face, so such growth may be false. MoI3 leaves as fast as its vapour pressure in the model allows at 425 °C in r²SCAN+rVV10. That rate is an upper bound, and the pressure can be several powers of ten off, so any etching, onset or end of growth there is unsure. In rev-vdW-DF2 MoI4's dose is over 10,000 times its vapour pressure at 50 to 75 °C, so it would probably just condense there. The model doesn't let it, so any growth there may be false.", "rev-vdW-DF2": 0.0, "r²SCAN+rVV10": 0.0, "optB88-vdW": 0.0, "RPBE": 0.0}, {"member": "MoO2Br2", "note": "SiO leaves as fast as its vapour pressure in the model allows at 550 to 650 °C in rev-vdW-DF2; 550 to 650 °C in optB88-vdW; 450 °C in RPBE. That rate is an upper bound, and the pressure can be several powers of ten off, so any etching, onset or end of growth there is unsure. Near or below the simulated amounts of O*, DFT's layers rebuild the face or react, so their saturation is unsure, and a real face may go on reacting.", "rev-vdW-DF2": 0.0, "r²SCAN+rVV10": 0.0, "optB88-vdW": 0.0, "RPBE": 0.0}, {"member": "MoO2Cl2", "note": "SiO leaves as fast as its vapour pressure in the model allows at 550 to 650 °C in rev-vdW-DF2; 575 to 650 °C in optB88-vdW. That rate is an upper bound, and the pressure can be several powers of ten off, so any etching, onset or end of growth there is unsure. Up to 400 °C the film is etched as MoOCl3 in only some functionals (375 to 400 °C in rev-vdW-DF2), so that may be their error. Up to 400 °C the film is etched as MoCl4 in only some functionals (400 °C in optB88-vdW), so that may be their error. Near or below the simulated amounts of O*, DFT's layers rebuild the face or react, so their saturation is unsure, and a real face may go on reacting.", "rev-vdW-DF2": 0.0, "r²SCAN+rVV10": 0.0, "optB88-vdW": 0.0, "RPBE": 0.0}, {"member": "MoOCl4", "note": "SiO leaves as fast as its vapour pressure in the model allows at 575 to 650 °C in rev-vdW-DF2; 575 to 650 °C in optB88-vdW. That rate is an upper bound, and the pressure can be several powers of ten off, so any etching, onset or end of growth there is unsure. Up to 400 °C the film is etched as MoOCl3 in only some functionals (175 to 400 °C in RPBE), so that may be their error. Near or below the simulated amounts of Cl* and O*, DFT's layers rebuild the face or react, so their saturation is unsure, and a real face may go on reacting.", "rev-vdW-DF2": 0.0, "r²SCAN+rVV10": 0.0, "optB88-vdW": 0.0, "RPBE": 0.0}], "agreement": {"margin": 25.0, "all methods but RPBE": {"on_each_member's_sign": {"agree": 0, "disagree": 0, "too_close_to_tell": 15}, "on_each_pair's_order": {"agree": 0, "disagree": 0, "too_close_to_tell": 105}}, "all methods": {"on_each_member's_sign": {"agree": 0, "disagree": 0, "too_close_to_tell": 15}, "on_each_pair's_order": {"agree": 0, "disagree": 0, "too_close_to_tell": 105}}, "r²SCAN+rVV10 against rev-vdW-DF2": {"on_each_member's_sign": {"agree": 0, "disagree": 0, "too_close_to_tell": 15}, "on_each_pair's_order": {"agree": 0, "disagree": 0, "too_close_to_tell": 105}, "mean_difference": 0.0, "mean_absolute_difference_as_percent_of_the_mean_size": null, "mean_absolute_difference_in_changes_between_members_as_percent_of_their_mean_size": null}, "optB88-vdW against rev-vdW-DF2": {"on_each_member's_sign": {"agree": 0, "disagree": 0, "too_close_to_tell": 15}, "on_each_pair's_order": {"agree": 0, "disagree": 0, "too_close_to_tell": 105}, "mean_difference": 0.0, "mean_absolute_difference_as_percent_of_the_mean_size": null, "mean_absolute_difference_in_changes_between_members_as_percent_of_their_mean_size": null}, "RPBE against rev-vdW-DF2": {"on_each_member's_sign": {"agree": 0, "disagree": 0, "too_close_to_tell": 15}, "on_each_pair's_order": {"agree": 0, "disagree": 0, "too_close_to_tell": 105}, "mean_difference": 0.0, "mean_absolute_difference_as_percent_of_the_mean_size": null, "mean_absolute_difference_in_changes_between_members_as_percent_of_their_mean_size": null}}}]}